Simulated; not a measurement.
{"material": "I4/mcm Co₂B(101) on Amm2 BaTiO₃(100)", "family": "metals on semiconductors and insulators", "design": {"substrate": "BaTiO3 Amm2", "film": "Co2B", "fit": 1}, "method": "One abrupt interface between two stoichiometric slabs in vacuum, at 0 K, with the film strained to the substrate. Indices are on the axes of each space group's standard setting. Each crystal was relaxed beforehand in r²SCAN+rVV10 in VASP. The learned potential PET-MAD ranked its faces and endings, and with D3 chose the arrangement, and but for magnetic metals and some other magnets set the film's thinning and inner displacements and each slab's far face, which DFT holds as they are. r²SCAN+rVV10 in our DFT code (PAW, 480 eV, dipole correction) relaxed up to 6 Å on each side of the interface, and the same atoms of each slab alone, for up to three pairs of endings. The values are those of the pair with the highest work of separation less the cost of its two cuts, which is the potential's less what the bare slabs gain in DFT. Band edges are those of the unstrained bulk crystals in HSE06, plus any spin–orbit shift from r²SCAN in VASP, lined up by the atoms' potentials in each slab's middle, and followed to the interface along any field there.", "check_against_measurements": {"summary": "The barriers were compared with published measurements on 249 pairs, whatever face was measured and with a pair's two barriers related by its measured gap, and were 0.45 eV off for electrons and 0.53 for holes (root mean square), with the largest misses on wide gaps. Their differences between two substrates under one metal beat predicting none, though for electrons only narrowly without the gaps of over 5 eV, but those between two metals on one substrate didn't: they were 0.44 eV off against 0.38, though 70% of those measured at 0.2 eV or more had the right sign. The works were compared with those of 62 pairs, mostly from liquid drops on ceramics or glass and then raised by 28% (the median by which the solid metals' calculated surface energies exceed their liquids' measured surface tensions), and were 0.76 J/m² too high on average, most of all on nitrides, SiC and diamond, and their differences were worse than predicting none (1.04 against 0.54 J/m²). The dipole is unchecked. Where two metals' barriers were calculated to differ by 0.65 eV or more, the measured difference was typically a third of that, so a ranking of metals is the calculation's, and may not hold in real contacts. The 25 electron barriers that were calculated at 0.6 eV or less, with 1.5 eV or more for holes, were 0.5 eV too low on average. About a fifth of the library was added after this comparison: most of its magnets, ordered alloys and semimetals, every crystal of over 24 atoms, and those with Pr, Nd or a noble gas. Eleven electron barriers with those metals, seven of them Cr's, were then 0.77 eV off, or 0.43 without Cr on BN, which was 2.2 eV too low. Three more were stopped unfinished.", "properties": {"electron barrier": {"bar": "missed, with an error in a change of substrate of 0.63 eV, against a bar of 0.40 and 1.31 for predicting no change", "least_change_taken_as_resolved": "0.65 eV"}, "hole barrier": {"bar": "missed, with an error in a change of substrate of 0.80 eV, against a bar of 0.40 and 1.71 for predicting no change", "least_change_taken_as_resolved": "0.8 eV"}}, "failed": {"a barrier's change between two metals on one substrate": "an error of 0.44 eV, against a bar of 0.40 and 0.38 for predicting no change", "work of separation": "an error in a change of 1.04 J/m², against a bar of 0.45 and 0.54 for predicting no change"}}, "known_limit": "Against measurements of liquid metals on crystals with a gap, this method's works of separation did worse than predicting no change. They are those of ideal, clean faces, and can be many times the measured ones, above all on diamond, SiC and nitrides.", "warnings": ["Nothing tests how far the two crystals would react in time, or whether this interface could be grown. Other faces, endings or oxygen contents can give very different values."], "substrate": {"formula": "BaTiO3", "space_group": "Amm2", "lattice_lengths_A": [3.972, 5.668, 5.683], "face": "(100)", "cells_in_the_ending": 1, "outer_planes_before_relaxing": "TiO₂, BaO at 2.0 Å", "on_the_relaxed_bare_face": "each element's outermost atom lies at a depth of 0.0 Å for O, 0.1 Å for Ti and 1.9 Å for Ba", "hse06_gap_eV": 3.52, "r2scan_rvv10_gap_without_spin_orbit_coupling_eV": 2.44, "spin_orbit_coupling_included": true, "bare_ionisation_energy_eV": 7.51, "bare_electron_affinity_eV": 3.99}, "film": {"formula": "Co2B", "space_group": "I4/mcm", "lattice_lengths_A": [4.914, 4.914, 4.244], "face": "(101)", "cells_in_the_ending": 1, "outer_planes_before_relaxing": "CoB, Co at 0.5 Å, CoB at 1.7 Å, Co at 2.1 Å", "on_the_relaxed_bare_face": "each element's outermost atom lies at a depth of 0.0 Å for Co and 0.3 Å for B", "note": "The lattice lengths are the unstrained crystal's, and the bare levels the strained film's.", "bare_work_function_eV": 4.56}, "fit": "3 cells of Co₂B(101) on 3 of BaTiO₃(100), with [1-1-1] along [011], in 48.3 Å² and 138 atoms; the film is strained by +4.1% and −3.0% in the plane and −0.6% along its normal", "values": {"electron_barrier_eV": 0.5, "hole_barrier_eV": 3.01, "work_of_separation_J_per_m2": 2.09, "shortest_distance_across_A": 1.44, "interface_dipole_eV": 0.07}, "standard_errors": {}, "definitions": {"electron_barrier_eV": "The substrate's conduction edge less the Fermi level.", "hole_barrier_eV": "The Fermi level less the substrate's valence edge.", "work_of_separation_J_per_m2": "The energy to part the interface into two relaxed slabs, with the film still strained.", "shortest_distance_across_A": "The shortest distance between an atom of the substrate and one of the film.", "interface_dipole_eV": "How far joining raises the film's levels against the substrate's, from where a common vacuum level puts them."}, "search": ["the learned potential PET-MAD, with D3's dispersion, relaxed 32 placings of 2 pairs of endings, and has a work of separation of 1.66 J/m² for this one", "BaTiO₃ ends, before relaxing and in one cell of its face, in TiO₂, BaO at 2.0 Å", "Co₂B ends, before relaxing and in one cell of its face, in CoB, Co at 0.5 Å, CoB at 1.7 Å, Co at 2.1 Å", "the potential has no spin, and was given Ni in place of Co", "in the search, ferromagnetic Co₂B kept its bulk's structure throughout"], "other_endings": ["in the same DFT with BaTiO₃ ending in BaO, TiO₂ at 2.0 Å, which ranks 1.06 J/m² behind: electron barrier 1.19 eV, hole barrier 2.32 eV, dipole +2.98 eV and work of separation 1.03 J/m², with a bare ionisation energy of 3.91 eV for BaTiO₃ and Co–O nearest across (its joined cell's furthest atom, of Co, moved 0.28 Å)"], "bonding": "shortest distance across 1.44 Å (B–O, the film's atom first); contacts within 1.17 times their covalent radii and 0.7 Å of both atoms' shortest: B–O 2.1 per nm² at 1.44 Å, Co–O 10.3 per nm² at 1.95–2.06 Å, Co–Ti 12.4 per nm² at 2.44–3.32 Å", "structure": {"cell_A": [[4.013, 0.0, 0.0], [0.032, 12.04, 0.0], [0.0, 0.0, 43.2]], "symbols": "Ba O Ti O O Ba O Ti O O Ba O Ti O O Ba O Ti O O Ba O Ti O O Ba O Ti O O Ba O Ti O O Ba O Ti O O Ba O Ti O O Ba O Ti O O Ba O Ti O O Ba O Ti O O Ba O Ti O O Ba O Ti O O Ba O Ti O O Co B Co Co B Co Co B Co Co B Co Co B Co Co B Co Co B Co Co B Co Co B Co Co B Co Co B Co Co B Co Co B Co Co B Co Co B Co Co B Co Co B Co Co B Co Co B Co Co B Co Co B Co", "substrate_atoms": 75, "positions_from_the_learned_potential_A": [[0.04, 12.04, 6.78], [2.07, 2.06, 6.73], [1.98, 1.97, 8.63], [2.05, 0.07, 8.64], [0.07, 2.05, 8.64], [0.01, 0.0, 10.68], [2.07, 2.06, 10.67], [1.97, 1.97, 12.64], [2.06, 0.08, 12.64], [0.09, 2.06, 12.64], [0.01, 0.01, 14.63], [2.07, 2.06, 14.63], [1.97, 1.97, 16.61], [2.06, 0.08, 16.61], [0.09, 2.06, 16.61], [0.01, 0.01, 18.6], [2.07, 2.06, 18.6], [1.97, 1.97, 20.52], [2.07, 0.11, 20.59], [0.11, 2.06, 20.59], [0.02, 0.03, 22.56], [2.11, 1.99, 22.63], [2.01, 2.15, 24.52], [2.23, 0.23, 25.2], [0.2, 2.02, 24.59], [0.02, 4.01, 6.78], [2.08, 6.08, 6.73], [1.99, 5.99, 8.63], [2.06, 4.08, 8.64], [0.08, 6.06, 8.64], [0.02, 4.02, 10.68], [2.08, 6.08, 10.67], [1.98, 5.98, 12.64], [2.07, 4.09, 12.64], [0.1, 6.07, 12.64], [0.02, 4.02, 14.63], [2.08, 6.08, 14.63], [1.98, 5.98, 16.61], [2.07, 4.09, 16.61], [0.1, 6.07, 16.61], [0.02, 4.02, 18.6], [2.08, 6.08, 18.6], [1.97, 5.98, 20.56], [2.08, 4.08, 20.59], [0.1, 6.06, 20.57], [0.04, 4.04, 22.53], [2.07, 6.05, 22.55], [1.89, 6.01, 24.52], [2.2, 4.06, 24.48], [0.1, 6.03, 24.45], [0.03, 8.02, 6.78], [2.09, 10.09, 6.73], [2.01, 10.0, 8.63], [2.07, 8.1, 8.64], [0.09, 10.07, 8.64], [0.03, 8.03, 10.68], [2.09, 10.09, 10.67], [1.99, 9.99, 12.64], [2.08, 8.11, 12.64], [0.11, 10.08, 12.64], [0.03, 8.03, 14.63], [2.09, 10.09, 14.63], [1.99, 9.99, 16.61], [2.08, 8.11, 16.61], [0.11, 10.08, 16.61], [0.03, 8.03, 18.6], [2.09, 10.09, 18.6], [1.98, 10.0, 20.57], [2.07, 8.12, 20.6], [0.12, 10.1, 20.59], [3.99, 8.03, 22.54], [2.11, 10.16, 22.58], [1.91, 9.9, 24.54], [1.89, 8.04, 24.46], [0.14, 10.23, 24.45], [0.91, 5.15, 36.47], [0.72, 7.3, 36.21], [2.76, 6.78, 35.94], [1.55, 8.67, 34.87], [3.59, 8.15, 34.61], [0.71, 6.29, 34.35], [2.64, 6.86, 33.27], [3.78, 5.0, 33.01], [0.47, 8.5, 32.75], [0.6, 6.37, 31.68], [2.64, 5.85, 31.42], [2.44, 8.0, 31.16], [0.36, 8.58, 30.08], [1.5, 6.71, 29.82], [3.53, 6.2, 29.56], [2.33, 8.08, 28.48], [0.35, 7.57, 28.22], [1.49, 5.7, 27.96], [3.42, 6.28, 26.89], [3.23, 8.43, 26.63], [1.25, 7.91, 26.37], [2.24, 1.14, 36.47], [2.05, 3.28, 36.21], [0.07, 2.77, 35.94], [2.88, 4.66, 34.87], [0.9, 4.14, 34.61], [2.04, 2.27, 34.35], [3.97, 2.85, 33.27], [1.09, 0.98, 33.01], [1.8, 4.48, 32.75], [1.93, 2.36, 31.68], [3.96, 1.84, 31.42], [3.77, 3.99, 31.16], [1.69, 4.57, 30.08], [2.82, 2.7, 29.82], [0.85, 2.18, 29.56], [3.66, 4.07, 28.48], [1.68, 3.56, 28.22], [2.81, 1.69, 27.96], [0.74, 2.27, 26.89], [0.54, 4.41, 26.63], [2.58, 3.9, 26.37], [3.6, 9.16, 36.47], [3.4, 11.31, 36.21], [1.43, 10.8, 35.94], [0.19, 0.64, 34.87], [2.23, 0.13, 34.61], [3.4, 10.3, 34.35], [1.32, 10.88, 33.27], [2.45, 9.01, 33.01], [3.13, 0.47, 32.75], [3.29, 10.38, 31.68], [1.31, 9.87, 31.42], [1.11, 12.01, 31.16], [3.02, 0.55, 30.08], [0.17, 10.73, 29.82], [2.21, 10.21, 29.56], [0.97, 0.06, 28.48], [3.04, 11.58, 28.22], [0.16, 9.72, 27.96], [2.1, 10.29, 26.89], [1.87, 0.4, 26.63], [3.94, 11.93, 26.37]], "relaxed_positions_A": [[0.04, 12.04, 6.78], [2.07, 2.06, 6.73], [1.98, 1.97, 8.63], [2.05, 0.07, 8.64], [0.07, 2.05, 8.64], [0.01, 0.0, 10.68], [2.07, 2.06, 10.67], [1.97, 1.97, 12.64], [2.06, 0.08, 12.64], [0.09, 2.06, 12.64], [0.01, 0.01, 14.63], [2.07, 2.06, 14.63], [1.97, 1.97, 16.61], [2.06, 0.08, 16.61], [0.09, 2.06, 16.61], [0.01, 0.01, 18.6], [2.07, 2.06, 18.6], [1.98, 1.97, 20.58], [2.07, 0.1, 20.59], [0.11, 2.06, 20.6], [0.05, 0.04, 22.57], [2.12, 2.01, 22.61], [2.2, 2.16, 24.58], [2.15, 0.13, 24.97], [0.18, 2.01, 24.63], [0.02, 4.01, 6.78], [2.08, 6.08, 6.73], [1.99, 5.99, 8.63], [2.06, 4.08, 8.64], [0.08, 6.06, 8.64], [0.02, 4.02, 10.68], [2.08, 6.08, 10.67], [1.98, 5.98, 12.64], [2.07, 4.09, 12.64], [0.1, 6.07, 12.64], [0.02, 4.02, 14.63], [2.08, 6.08, 14.63], [1.98, 5.98, 16.61], [2.07, 4.09, 16.61], [0.1, 6.07, 16.61], [0.02, 4.02, 18.6], [2.08, 6.08, 18.6], [1.97, 5.97, 20.59], [2.07, 4.09, 20.59], [0.09, 6.07, 20.58], [0.05, 4.04, 22.57], [2.02, 6.06, 22.54], [1.9, 6.02, 24.56], [2.15, 4.07, 24.45], [-0.04, 6.08, 24.54], [0.03, 8.02, 6.78], [2.09, 10.09, 6.73], [2.01, 10.0, 8.63], [2.07, 8.1, 8.64], [0.09, 10.07, 8.64], [0.03, 8.03, 10.68], [2.09, 10.09, 10.67], [1.99, 9.99, 12.64], [2.08, 8.11, 12.64], [0.11, 10.08, 12.64], [0.03, 8.03, 14.63], [2.09, 10.09, 14.63], [1.99, 9.99, 16.61], [2.08, 8.11, 16.61], [0.11, 10.08, 16.61], [0.03, 8.03, 18.6], [2.09, 10.09, 18.6], [1.98, 10.0, 20.59], [2.06, 8.13, 20.6], [0.11, 10.1, 20.59], [3.98, 8.02, 22.56], [2.09, 10.15, 22.58], [1.96, 9.9, 24.57], [1.87, 8.05, 24.43], [0.09, 10.23, 24.5], [0.91, 5.11, 36.39], [0.71, 7.26, 36.12], [2.75, 6.74, 35.86], [1.55, 8.63, 34.79], [3.58, 8.12, 34.53], [0.7, 6.25, 34.27], [2.64, 6.83, 33.19], [3.77, 4.96, 32.93], [0.47, 8.46, 32.67], [0.59, 6.33, 31.6], [2.63, 5.82, 31.34], [2.43, 7.96, 31.08], [0.38, 8.54, 30.02], [1.53, 6.64, 29.77], [3.56, 6.18, 29.46], [2.37, 8.06, 28.53], [0.4, 7.53, 28.07], [1.55, 5.72, 27.84], [3.58, 6.23, 26.56], [3.38, 8.34, 26.78], [1.47, 7.9, 26.36], [2.23, 1.1, 36.39], [2.04, 3.24, 36.12], [0.06, 2.73, 35.86], [2.87, 4.62, 34.79], [0.9, 4.1, 34.53], [2.03, 2.24, 34.27], [3.96, 2.81, 33.19], [1.08, 0.95, 32.93], [1.79, 4.44, 32.67], [1.92, 2.32, 31.6], [3.96, 1.8, 31.34], [3.76, 3.95, 31.08], [1.69, 4.54, 29.98], [2.79, 2.65, 29.7], [0.8, 2.16, 29.42], [3.63, 4.07, 28.48], [1.62, 3.53, 28.08], [2.67, 1.65, 27.74], [0.56, 2.31, 26.58], [0.52, 4.36, 26.76], [2.53, 3.91, 26.35], [3.59, 9.13, 36.39], [3.4, 11.27, 36.12], [1.42, 10.76, 35.86], [0.19, 0.6, 34.79], [2.22, 0.09, 34.53], [3.39, 10.26, 34.27], [1.31, 10.84, 33.19], [2.44, 8.97, 32.93], [3.12, 0.43, 32.67], [3.28, 10.34, 31.6], [1.3, 9.83, 31.34], [1.11, 11.98, 31.08], [3.02, 0.54, 29.92], [0.18, 10.72, 29.77], [2.2, 10.23, 29.49], [0.95, 0.03, 28.3], [3.03, 11.62, 27.98], [0.18, 9.68, 27.98], [2.15, 10.11, 26.99], [2.02, 0.12, 26.4], [4.07, 11.44, 26.11]], "largest_force_eV_per_A": 0.052}, "run_times": ["structure search with the learned potential PET-MAD and D3 (138 atoms): 260 s on 16 vCPUs (AMD EPYC).", "r²SCAN+rVV10 potentials and edges of a bulk crystal in our DFT code (5 atoms): 17 s on 16 vCPUs (Intel Xeon).", "HSE06 band edges of a bulk crystal in our DFT code (5 atoms): 19 s on 16 vCPUs (Intel Xeon).", "r²SCAN+rVV10 relaxation of a slab in our DFT code, 5 runs (63 to 138 atoms): 44 to 2,191 s each on 16 vCPUs (AMD EPYC, Intel Xeon).", "r²SCAN+rVV10 single point of a slab in our DFT code, 2 runs (138 atoms): 589 to 785 s each on 60 vCPUs (Intel Xeon).", "r²SCAN+rVV10 single point of a slab in our DFT code, 3 runs (63 to 75 atoms): 71 to 478 s each on 16 vCPUs (AMD EPYC)."]}